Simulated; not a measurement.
{"material": "I-42m Cu₂ZnSiTe₄(001) on Fm-3m CaTe(100)", "family": "junctions of semiconductors and insulators", "design": {"substrate": "CaTe", "film": "Cu2ZnSiTe4", "fit": 1}, "method": "One abrupt interface between two stoichiometric slabs in vacuum, at 0 K, with the film strained to the substrate. Indices are on the axes of each space group's standard setting. Each crystal was relaxed beforehand in r²SCAN+rVV10 in VASP. The learned potential PET-MAD ranked its faces and endings, and with D3 chose the arrangement, and but for magnetic metals and some other magnets set the film's thinning and inner displacements and each slab's far face, which DFT holds as they are. r²SCAN+rVV10 in our DFT code (PAW, 480 eV, dipole correction) relaxed up to 6 Å on each side of the interface, and the same atoms of each slab alone, for up to three pairs of endings. The values are those of the pair with the highest work of separation less the cost of its two cuts, which is the potential's less what the bare slabs gain in DFT. Band edges are those of the unstrained bulk crystals in HSE06, plus any spin–orbit shift from r²SCAN in VASP, lined up by the atoms' potentials in each slab's middle, and followed to the interface along any field there.", "check_against_measurements": {"summary": "The valence offsets were compared with published measurements on 103 pairs, whatever face was measured, and the conduction offsets on 40, many of them derived from measured gaps. They were 0.91 and 0.93 eV off (root mean square). Half of the valence offsets were within 0.38 eV, but 19 missed by over 1 eV, and the worst by 3.9 eV. Sorted afterwards, those with a face that is said to be made neutral by a partly filled plane, or with a warning of a field, did no better than predicting no change, and those with a gap of over 6 eV were about 1.2 eV off. The work and the dipole are unchecked. About a fifth of the library was added after this comparison: most of its magnets, ordered alloys and semimetals, every crystal of over 24 atoms, and those with Pr, Nd or a noble gas.", "properties": {"valence offset": {"bar": "missed, with a mean error in a change of 0.92 eV, against a bar of 0.35 and 1.76 for predicting no change", "least_change_taken_as_resolved": "0.95 eV"}, "conduction offset": {"bar": "missed, with a mean error in a change of 0.70 eV, against a bar of 0.35 and 1.42 for predicting no change", "least_change_taken_as_resolved": "0.95 eV"}}}, "warnings": ["Nothing tests how far the two crystals would react in time, or whether this interface could be grown. Other faces, endings or oxygen contents can give very different values."], "caution": "Some of these results are doubtful; see the notes after them.", "substrate": {"formula": "CaTe", "space_group": "Fm-3m", "lattice_lengths_A": [6.36, 6.36, 6.36], "face": "(100)", "cells_in_the_ending": 1, "outer_planes_before_relaxing": "CaTe, CaTe at 3.2 Å", "on_the_relaxed_bare_face": "each element's outermost atom lies at a depth of 0.0 Å for Te and 0.2 Å for Ca", "hse06_gap_eV": 2.02, "r2scan_rvv10_gap_without_spin_orbit_coupling_eV": 1.9, "spin_orbit_coupling_included": true, "bare_ionisation_energy_eV": 4.66, "bare_electron_affinity_eV": 2.64}, "film": {"formula": "Cu2ZnSiTe4", "space_group": "I-42m", "lattice_lengths_A": [5.952, 5.952, 11.845], "face": "(001)", "cells_in_the_ending": 1, "outer_planes_before_relaxing": "Cu, Te₂ at 1.4 Å, ZnSi at 3.0 Å (the cut goes through a plane of Cu₂, and leaves it partly filled, with Cu)", "on_the_relaxed_bare_face": "each element's outermost atom lies at a depth of 0.0 Å for Cu, 0.2 Å for Te, 1.8 Å for Zn and 1.8 Å for Si", "note": "The lattice lengths are the unstrained crystal's, and the bare levels the strained film's.", "hse06_gap_eV": 0.88, "r2scan_rvv10_gap_without_spin_orbit_coupling_eV": 0.5, "spin_orbit_coupling_included": true, "bare_ionisation_energy_eV": 4.68, "bare_electron_affinity_eV": 3.8}, "fit": "5 cells of Cu₂ZnSiTe₄(001) on 8 of CaTe(100), with [120] along [001], in 161.8 Å² and 256 atoms; the film is strained by −4.4% and −4.4% in the plane and +5.3% along its normal", "values": {"valence_offset_eV": 0.74, "conduction_offset_eV": -0.4, "work_of_separation_J_per_m2": 0.52, "shortest_distance_across_A": 2.53, "interface_dipole_eV": 0.76, "alignment": "straddling (type I), with the lower conduction edge in Cu₂ZnSiTe₄ and the higher valence edge in Cu₂ZnSiTe₄"}, "standard_errors": {}, "definitions": {"valence_offset_eV": "The film's valence edge less the substrate's.", "conduction_offset_eV": "The film's conduction edge less the substrate's.", "work_of_separation_J_per_m2": "The energy to part the interface into two relaxed slabs, with the film still strained.", "shortest_distance_across_A": "The shortest distance between an atom of the substrate and one of the film.", "interface_dipole_eV": "How far joining raises the film's levels against the substrate's, from where a common vacuum level puts them."}, "search": ["the learned potential PET-MAD, with D3's dispersion, relaxed 32 placings, and has a work of separation of 0.52 J/m² for this one", "CaTe ends, before relaxing and in one cell of its face, in CaTe, CaTe at 3.2 Å", "Cu₂ZnSiTe₄ ends, before relaxing and in one cell of its face, in Cu, Te₂ at 1.4 Å, ZnSi at 3.0 Å (the cut goes through a plane of Cu₂, and leaves it partly filled, with Cu)"], "other_endings": [], "bonding": "shortest distance across 2.53 Å (Cu–Te, the film's atom first); contacts within 1.17 times their covalent radii and 0.7 Å of both atoms' shortest: Cu–Te 3.7 per nm² at 2.53–2.78 Å, Cu–Ca 3.7 per nm² at 3.08–3.23 Å, Te–Ca 2.5 per nm² at 3.39–3.51 Å", "structure": {"cell_A": [[8.994, 8.994, 0.0], [-8.994, 8.994, 0.0], [0.0, 0.0, 56.0]], "symbols": "Ca Te Ca Te Ca Te Ca Te Ca Te Ca Te Ca Te Ca Te Ca Te Ca Te Ca Te Ca Te Ca Te Ca Te Ca Te Ca Te Ca Te Ca Te Ca Te Ca Te Ca Te Ca Te Ca Te Ca Te Ca Te Ca Te Ca Te Ca Te Ca Te Ca Te Ca Te Ca Te Ca Te Ca Te Ca Te Ca Te Ca Te Ca Te Ca Te Ca Te Ca Te Ca Te Ca Te Ca Te Ca Te Ca Te Ca Te Ca Te Cu Te Te Zn Si Te Te Cu Cu Te Te Zn Si Te Te Cu Cu Te Te Zn Si Te Te Cu Cu Te Te Zn Si Te Te Cu Cu Te Te Zn Si Te Te Cu Cu Te Te Zn Si Te Te Cu Cu Te Te Zn Si Te Te Cu Cu Te Te Zn Si Te Te Cu Cu Te Te Zn Si Te Te Cu Cu Te Te Zn Si Te Te Cu Cu Te Te Zn Si Te Te Cu Cu Te Te Zn Si Te Te Cu Cu Te Te Zn Si Te Te Cu Cu Te Te Zn Si Te Te Cu Cu Te Te Zn Si Te Te Cu Cu Te Te Zn Si Te Te Cu Cu Te Te Zn Si Te Te Cu Cu Te Te Zn Si Te Te Cu Cu Te Te Zn Si Te Te Cu Cu Te Te Zn Si Te Te Cu", "substrate_atoms": 96, "positions_from_the_learned_potential_A": [[-2.24, 6.74, 7.43], [-4.49, 4.5, 7.27], [-4.49, 4.5, 10.47], [-2.25, 6.75, 10.53], [-2.25, 6.75, 13.68], [-4.5, 4.5, 13.68], [-4.5, 4.5, 16.86], [-2.25, 6.75, 16.86], [-2.28, 6.74, 19.97], [4.45, 13.47, 20.01], [4.48, 13.39, 23.14], [-2.27, 6.68, 23.03], [-2.24, 11.24, 7.43], [-4.49, 8.99, 7.27], [-4.49, 9.0, 10.47], [-2.25, 11.24, 10.53], [-2.25, 11.24, 13.68], [-4.5, 8.99, 13.68], [-4.5, 8.99, 16.86], [-2.25, 11.24, 16.86], [-2.29, 11.25, 19.99], [-4.54, 9.0, 20.08], [-4.48, 8.92, 23.31], [-2.34, 11.23, 23.11], [-6.74, 11.24, 7.43], [-8.99, 8.99, 7.27], [-8.99, 9.0, 10.47], [-6.74, 11.24, 10.53], [2.25, 2.25, 13.68], [0.0, 0.0, 13.68], [0.0, 0.0, 16.86], [2.25, 2.25, 16.86], [2.25, 2.27, 20.05], [-8.95, 9.0, 20.08], [-0.02, 0.09, 23.29], [2.24, 2.29, 23.35], [2.25, 6.74, 7.43], [0.0, 4.5, 7.27], [0.01, 4.5, 10.47], [2.25, 6.75, 10.53], [2.25, 6.75, 13.68], [0.0, 4.5, 13.68], [0.0, 4.5, 16.86], [2.25, 6.75, 16.86], [2.28, 6.79, 20.04], [0.04, 4.53, 20.01], [0.01, 4.61, 23.14], [2.34, 6.92, 23.23], [2.25, 11.24, 7.43], [0.0, 8.99, 7.27], [0.01, 9.0, 10.47], [2.25, 11.24, 10.53], [2.25, 11.24, 13.68], [0.0, 8.99, 13.68], [0.0, 8.99, 16.86], [2.25, 11.24, 16.86], [2.22, 11.2, 20.04], [-0.04, 8.99, 19.99], [-0.13, 8.89, 23.11], [2.15, 11.09, 23.23], [-6.74, 6.74, 7.43], [0.0, 13.49, 7.27], [0.01, 13.49, 10.47], [-6.74, 6.75, 10.53], [-6.75, 6.75, 13.68], [0.0, 13.49, 13.68], [0.0, 13.49, 16.86], [-6.75, 6.75, 16.86], [2.25, 15.72, 20.04], [0.0, 13.47, 20.14], [0.01, 13.37, 23.45], [2.25, 15.72, 23.34], [-2.24, 15.74, 7.43], [-4.49, 13.49, 7.27], [-4.49, 13.49, 10.47], [-2.25, 15.74, 10.53], [6.75, 6.75, 13.68], [4.5, 4.5, 13.68], [4.5, 4.5, 16.86], [6.75, 6.75, 16.86], [-2.2, 15.74, 19.99], [4.49, 4.52, 20.14], [4.48, 4.63, 23.43], [-2.16, 15.77, 23.11], [-2.24, 2.25, 7.43], [4.5, 8.99, 7.27], [4.5, 9.0, 10.47], [-2.25, 2.25, 10.53], [-2.25, 2.25, 13.68], [4.5, 8.99, 13.68], [4.5, 8.99, 16.86], [-2.25, 2.25, 16.86], [-2.22, 2.27, 19.97], [4.53, 9.0, 19.99], [4.62, 9.11, 23.1], [-2.23, 2.33, 23.03], [-1.38, 7.22, 48.73], [-2.31, 9.36, 48.46], [-5.82, 6.88, 48.47], [-4.06, 8.11, 46.93], [-2.26, 4.52, 46.82], [-3.13, 6.3, 45.25], [-4.98, 9.93, 45.25], [-4.95, 5.42, 43.73], [-1.36, 7.21, 43.73], [-5.82, 7.24, 42.2], [-2.3, 8.99, 42.21], [-2.26, 4.51, 40.61], [-4.05, 8.11, 40.61], [-4.93, 9.87, 39.02], [-3.18, 6.35, 39.01], [-1.36, 7.22, 37.49], [-4.95, 5.42, 37.49], [-2.22, 9.04, 35.97], [-5.9, 7.19, 35.97], [-4.06, 8.11, 34.37], [-2.26, 4.51, 34.37], [-3.13, 6.27, 32.78], [-4.97, 9.95, 32.78], [-4.95, 5.42, 31.25], [-1.36, 7.21, 31.26], [-5.83, 7.23, 29.73], [-2.26, 9.03, 29.75], [-5.9, 11.76, 28.06], [-4.03, 8.11, 28.2], [-5.05, 9.75, 26.55], [-3.08, 6.52, 26.54], [-3.08, 10.8, 25.49], [4.02, 5.42, 48.73], [3.09, 7.56, 48.46], [-0.42, 5.08, 48.47], [1.34, 6.31, 46.93], [-5.86, 11.71, 46.82], [2.27, 4.51, 45.25], [0.41, 8.13, 45.25], [0.44, 3.62, 43.73], [4.04, 5.42, 43.73], [-0.42, 5.44, 42.2], [3.1, 7.19, 42.21], [-5.85, 11.71, 40.61], [1.34, 6.31, 40.61], [0.47, 8.07, 39.02], [2.22, 4.56, 39.01], [4.04, 5.42, 37.49], [0.44, 3.62, 37.49], [3.18, 7.24, 35.97], [-0.5, 5.39, 35.97], [1.34, 6.31, 34.37], [-5.85, 11.71, 34.37], [2.27, 4.47, 32.78], [0.42, 8.15, 32.78], [0.44, 3.62, 31.25], [4.04, 5.42, 31.26], [-0.43, 5.44, 29.68], [3.04, 7.18, 29.73], [-0.41, 9.96, 28.15], [1.31, 6.35, 28.06], [0.34, 8.12, 26.51], [2.26, 4.65, 26.46], [2.25, 9.01, 25.03], [5.82, 10.82, 48.73], [4.89, 12.96, 48.46], [1.38, 10.48, 48.47], [3.14, 11.71, 46.93], [4.94, 8.11, 46.82], [4.06, 9.9, 45.25], [2.21, 13.52, 45.25], [2.24, 9.01, 43.73], [5.84, 10.81, 43.73], [1.38, 10.83, 42.2], [4.9, 12.59, 42.21], [4.94, 8.11, 40.61], [3.14, 11.71, 40.61], [2.27, 13.46, 39.02], [4.02, 9.95, 39.01], [5.84, 10.81, 37.49], [2.24, 9.01, 37.49], [4.98, 12.63, 35.97], [1.3, 10.79, 35.97], [3.14, 11.71, 34.37], [4.94, 8.11, 34.37], [4.06, 9.87, 32.78], [2.22, 13.55, 32.78], [2.24, 9.01, 31.25], [5.84, 10.81, 31.26], [1.44, 10.85, 29.73], [4.91, 12.59, 29.68], [1.39, 15.26, 28.05], [3.17, 11.67, 28.06], [2.23, 13.38, 26.45], [4.16, 9.91, 26.51], [-5.35, 6.28, 25.44], [-6.77, 9.02, 48.73], [1.29, 2.17, 48.46], [6.77, 8.68, 48.47], [-0.46, 0.92, 46.93], [1.34, 15.31, 46.82], [0.47, 17.1, 45.25], [-1.38, 2.73, 45.25], [-1.36, 16.21, 43.73], [-6.75, 9.01, 43.73], [6.78, 9.04, 42.2], [1.3, 1.79, 42.21], [1.34, 15.3, 40.61], [-0.46, 0.92, 40.61], [-1.33, 2.67, 39.02], [0.42, 17.15, 39.01], [-6.75, 9.01, 37.49], [-1.36, 16.21, 37.49], [1.38, 1.84, 35.97], [6.69, 8.99, 35.97], [-0.46, 0.91, 34.37], [1.34, 15.31, 34.37], [0.47, 17.06, 32.78], [-1.38, 2.76, 32.78], [-1.36, 16.21, 31.25], [-6.75, 9.01, 31.26], [6.74, 9.0, 29.75], [1.32, 1.81, 29.74], [-2.26, 4.52, 28.04], [-0.48, 0.93, 28.2], [-1.42, 2.52, 26.54], [0.54, 17.28, 26.54], [0.85, 2.75, 25.46], [0.42, 12.62, 48.73], [-0.51, 14.76, 48.46], [-4.02, 12.28, 48.47], [-2.26, 13.51, 46.93], [-0.46, 9.91, 46.82], [-1.33, 11.7, 45.25], [5.81, 6.33, 45.25], [-3.16, 10.81, 43.73], [0.44, 12.61, 43.73], [-4.02, 12.63, 42.2], [-0.5, 14.39, 42.21], [-0.46, 9.91, 40.61], [-2.26, 13.51, 40.61], [5.86, 6.27, 39.02], [-1.38, 11.75, 39.01], [0.44, 12.61, 37.49], [-3.15, 10.81, 37.49], [-0.42, 14.43, 35.97], [-4.1, 12.59, 35.97], [-2.26, 13.51, 34.37], [-0.46, 9.91, 34.37], [-1.33, 11.67, 32.78], [5.82, 6.35, 32.78], [-3.16, 10.81, 31.25], [0.44, 12.61, 31.26], [-4.06, 12.59, 29.74], [-0.45, 14.43, 29.74], [4.89, 8.07, 28.15], [-2.26, 13.51, 28.25], [5.66, 6.09, 26.65], [-1.17, 11.95, 26.65], [-1.44, 16.24, 25.49]], "relaxed_positions_A": [[-2.24, 6.74, 7.43], [-4.49, 4.5, 7.27], [-4.49, 4.5, 10.47], [-2.25, 6.75, 10.53], [-2.25, 6.75, 13.68], [-4.5, 4.5, 13.68], [-4.5, 4.5, 16.86], [-2.25, 6.75, 16.86], [-2.28, 6.73, 19.97], [4.45, 13.47, 20.01], [4.48, 13.4, 23.15], [-2.26, 6.68, 23.03], [-2.24, 11.24, 7.43], [-4.49, 8.99, 7.27], [-4.49, 9.0, 10.47], [-2.25, 11.24, 10.53], [-2.25, 11.24, 13.68], [-4.5, 8.99, 13.68], [-4.5, 8.99, 16.86], [-2.25, 11.24, 16.86], [-2.29, 11.25, 19.99], [-4.54, 9.0, 20.07], [-4.49, 8.91, 23.3], [-2.34, 11.22, 23.11], [-6.74, 11.24, 7.43], [-8.99, 8.99, 7.27], [-8.99, 9.0, 10.47], [-6.74, 11.24, 10.53], [2.25, 2.25, 13.68], [0.0, 0.0, 13.68], [0.0, 0.0, 16.86], [2.25, 2.25, 16.86], [2.25, 2.27, 20.06], [-8.95, 9.0, 20.07], [-0.01, 0.1, 23.29], [2.24, 2.3, 23.36], [2.25, 6.74, 7.43], [0.0, 4.5, 7.27], [0.01, 4.5, 10.47], [2.25, 6.75, 10.53], [2.25, 6.75, 13.68], [0.0, 4.5, 13.68], [0.0, 4.5, 16.86], [2.25, 6.75, 16.86], [2.28, 6.79, 20.04], [0.05, 4.53, 20.01], [0.01, 4.6, 23.15], [2.34, 6.92, 23.23], [2.25, 11.24, 7.43], [0.0, 8.99, 7.27], [0.01, 9.0, 10.47], [2.25, 11.24, 10.53], [2.25, 11.24, 13.68], [0.0, 8.99, 13.68], [0.0, 8.99, 16.86], [2.25, 11.24, 16.86], [2.22, 11.2, 20.04], [-0.04, 8.99, 19.98], [-0.12, 8.9, 23.1], [2.15, 11.09, 23.23], [-6.74, 6.74, 7.43], [0.0, 13.49, 7.27], [0.01, 13.49, 10.47], [-6.74, 6.75, 10.53], [-6.75, 6.75, 13.68], [0.0, 13.49, 13.68], [0.0, 13.49, 16.86], [-6.75, 6.75, 16.86], [2.25, 15.72, 20.06], [0.0, 13.47, 20.13], [0.01, 13.37, 23.44], [2.25, 15.71, 23.35], [-2.24, 15.74, 7.43], [-4.49, 13.49, 7.27], [-4.49, 13.49, 10.47], [-2.25, 15.74, 10.53], [6.75, 6.75, 13.68], [4.5, 4.5, 13.68], [4.5, 4.5, 16.86], [6.75, 6.75, 16.86], [-2.2, 15.74, 19.99], [4.49, 4.52, 20.13], [4.48, 4.63, 23.44], [-2.16, 15.77, 23.11], [-2.24, 2.25, 7.43], [4.5, 8.99, 7.27], [4.5, 9.0, 10.47], [-2.25, 2.25, 10.53], [-2.25, 2.25, 13.68], [4.5, 8.99, 13.68], [4.5, 8.99, 16.86], [-2.25, 2.25, 16.86], [-2.22, 2.27, 19.97], [4.53, 9.0, 19.98], [4.61, 9.1, 23.1], [-2.23, 2.33, 23.03], [-1.37, 7.22, 48.72], [-2.31, 9.36, 48.45], [-5.82, 6.88, 48.46], [-4.06, 8.11, 46.92], [-2.26, 4.52, 46.81], [-3.13, 6.3, 45.24], [-4.98, 9.93, 45.24], [-4.95, 5.42, 43.72], [-1.35, 7.22, 43.72], [-5.81, 7.24, 42.19], [-2.3, 8.99, 42.2], [-2.26, 4.51, 40.6], [-4.05, 8.11, 40.6], [-4.93, 9.87, 39.01], [-3.17, 6.35, 39.01], [-1.36, 7.22, 37.48], [-4.95, 5.42, 37.49], [-2.22, 9.04, 35.96], [-5.9, 7.19, 35.96], [-4.05, 8.11, 34.37], [-2.25, 4.51, 34.37], [-3.13, 6.27, 32.77], [-4.97, 9.95, 32.77], [-4.95, 5.42, 31.25], [-1.35, 7.22, 31.25], [-5.83, 7.23, 29.74], [-2.26, 9.03, 29.76], [-5.9, 11.76, 28.05], [-4.03, 8.12, 28.23], [-5.04, 9.75, 26.54], [-3.09, 6.53, 26.54], [-3.06, 10.79, 25.5], [4.02, 5.42, 48.72], [3.09, 7.56, 48.45], [-0.42, 5.08, 48.46], [1.34, 6.31, 46.92], [-5.85, 11.71, 46.81], [2.27, 4.51, 45.24], [0.42, 8.13, 45.24], [0.44, 3.62, 43.72], [4.04, 5.42, 43.72], [-0.42, 5.44, 42.19], [3.1, 7.19, 42.2], [-5.85, 11.71, 40.6], [1.34, 6.31, 40.6], [0.47, 8.07, 39.01], [2.22, 4.56, 39.01], [4.04, 5.42, 37.48], [0.44, 3.62, 37.49], [3.18, 7.24, 35.96], [-0.5, 5.39, 35.96], [1.34, 6.31, 34.37], [-5.85, 11.71, 34.37], [2.27, 4.47, 32.77], [0.42, 8.15, 32.77], [0.44, 3.62, 31.25], [4.04, 5.42, 31.25], [-0.43, 5.44, 29.68], [3.04, 7.18, 29.74], [-0.41, 9.95, 28.16], [1.31, 6.36, 28.08], [0.32, 8.11, 26.49], [2.25, 4.66, 26.45], [2.25, 9.01, 25.07], [5.82, 10.82, 48.72], [4.89, 12.96, 48.45], [1.38, 10.48, 48.46], [3.14, 11.71, 46.92], [4.94, 8.11, 46.81], [4.07, 9.9, 45.24], [2.22, 13.52, 45.24], [2.24, 9.02, 43.72], [5.84, 10.81, 43.72], [1.38, 10.83, 42.19], [4.9, 12.59, 42.2], [4.94, 8.11, 40.6], [3.14, 11.71, 40.6], [2.27, 13.46, 39.01], [4.02, 9.95, 39.01], [5.84, 10.81, 37.48], [2.24, 9.01, 37.49], [4.98, 12.63, 35.96], [1.3, 10.79, 35.96], [3.14, 11.71, 34.37], [4.94, 8.11, 34.37], [4.07, 9.87, 32.77], [2.22, 13.55, 32.77], [2.24, 9.02, 31.25], [5.84, 10.81, 31.25], [1.44, 10.85, 29.74], [4.92, 12.59, 29.68], [1.39, 15.25, 28.05], [3.18, 11.66, 28.08], [2.24, 13.37, 26.45], [4.17, 9.92, 26.49], [-5.35, 6.27, 25.47], [-6.77, 9.02, 48.72], [1.29, 2.17, 48.45], [6.77, 8.68, 48.46], [-0.46, 0.92, 46.92], [1.34, 15.31, 46.81], [0.47, 17.1, 45.24], [-1.38, 2.73, 45.24], [-1.36, 16.21, 43.72], [-6.75, 9.01, 43.72], [6.78, 9.04, 42.19], [1.3, 1.79, 42.2], [1.34, 15.3, 40.6], [-0.45, 0.92, 40.6], [-1.33, 2.67, 39.01], [0.42, 17.15, 39.01], [-6.75, 9.02, 37.48], [-1.35, 16.21, 37.49], [1.38, 1.84, 35.96], [6.7, 8.99, 35.96], [-0.46, 0.91, 34.37], [1.34, 15.31, 34.37], [0.47, 17.06, 32.77], [-1.38, 2.76, 32.77], [-1.36, 16.21, 31.25], [-6.75, 9.01, 31.25], [6.74, 9.0, 29.76], [1.32, 1.81, 29.74], [-2.25, 4.52, 28.04], [-0.48, 0.91, 28.23], [-1.41, 2.5, 26.54], [0.53, 17.27, 26.54], [0.85, 2.75, 25.48], [0.43, 12.62, 48.72], [-0.51, 14.76, 48.45], [-4.02, 12.28, 48.46], [-2.26, 13.51, 46.92], [-0.46, 9.91, 46.81], [-1.33, 11.7, 45.24], [5.81, 6.33, 45.24], [-3.15, 10.81, 43.72], [0.44, 12.61, 43.72], [-4.01, 12.63, 42.19], [-0.5, 14.39, 42.2], [-0.46, 9.91, 40.6], [-2.25, 13.51, 40.6], [5.86, 6.27, 39.01], [-1.38, 11.75, 39.01], [0.44, 12.61, 37.48], [-3.15, 10.81, 37.49], [-0.42, 14.43, 35.96], [-4.1, 12.59, 35.96], [-2.26, 13.51, 34.37], [-0.45, 9.91, 34.37], [-1.33, 11.67, 32.77], [5.82, 6.35, 32.77], [-3.15, 10.81, 31.25], [0.44, 12.61, 31.25], [-4.06, 12.59, 29.75], [-0.44, 14.43, 29.75], [4.89, 8.08, 28.16], [-2.25, 13.51, 28.28], [5.66, 6.08, 26.66], [-1.18, 11.94, 26.66], [-1.45, 16.22, 25.5]], "largest_force_eV_per_A": 0.019}, "notes_on_the_results": {"known_limit": "Our DFT code often warns that a k-mesh, which is shifted off Γ, lacks the crystal's symmetry. For 107 bulk crystals with that warning, the HSE06 gaps were within 0.1 eV of VASP's. Its effect on the slabs is untested. ", "warnings": ["Cu₂ZnSiTe₄'s bare levels, and so the dipole, are those of its partly filled plane, and may be far from a real surface's. So may the line-up, where the crystals hardly bond.", "Alone, the slab of Cu₂ZnSiTe₄ has rearranged, moving an atom of Cu by 3.0 Å. Its bare levels are that slab's, and the work is measured against it."]}, "run_times": ["structure search with the learned potential PET-MAD and D3 (256 atoms): 301 s on 16 vCPUs (Intel Xeon).", "r²SCAN+rVV10 potentials and edges of a bulk crystal in our DFT code, 2 runs (2 to 8 atoms): 4 to 8 s each on 16 vCPUs (AMD EPYC).", "HSE06 band edges of a bulk crystal in our DFT code, 2 runs (2 to 8 atoms): 4 to 17 s each on 16 vCPUs (AMD EPYC).", "r²SCAN+rVV10 relaxation of a slab in our DFT code (256 atoms): 779 s on 60 vCPUs (Intel Xeon).", "r²SCAN+rVV10 single point of a slab in our DFT code (256 atoms): 326 s on 60 vCPUs (Intel Xeon).", "r²SCAN+rVV10 relaxation of a slab in our DFT code, 2 runs (96 to 160 atoms): 308 to 423 s each on 16 vCPUs (Intel Xeon).", "r²SCAN+rVV10 single point of a slab in our DFT code, 2 runs (96 to 160 atoms): 107 to 283 s each on 16 vCPUs (Intel Xeon).", "r²SCAN+rVV10 relaxation of a slab in our DFT code, with no result as it stopped with an error, 2 runs: 557 to 624 s each on 16 vCPUs (Intel Xeon).", "r²SCAN+rVV10 single point of a slab in our DFT code, with no result as it stopped with an error, 2 runs: 520 to 560 s each on 16 vCPUs (Intel Xeon)."]}